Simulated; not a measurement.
{"material": "amorphous Ge₂₆S₃₇Se₃₇", "family": "chalcogenide glasses", "design": {"Ge": 26, "As": 0, "Sb": 0, "Si": 0, "Ga": 0, "chalcogens": {"Se": 50, "S": 50}}, "nominal_atomic_percent": {"Ge": 26, "S": 37.0, "Se": 37.0}, "method": "One small cell of this glass, which a learned potential quenched from the melt. r²SCAN-D3 in the DFT code relaxed the atoms without spin, in a cell whose volume the potential had set, and HSE06 was run on the result. A gap lies between a cell's highest filled and lowest empty levels at Γ. The gap without tail states leaves about four orbitals per hundred atoms out of each band. The formation energy is from the elements' crystals, with no correction. The quench is many orders of magnitude faster than any real melt's, and the glass has no hydrogen or pores, so a deposited film may be denser or lighter. This composition may crystallise or unmix when it is really melted. In tests r²SCAN-D3 lowered the potential's resting cells by 20 to 75 meV/atom, so the potential's structures are approximate.", "check_against_measurements": "None of these values has been checked against measurements.", "atoms_in_the_cell": {"Ge": 21, "S": 30, "Se": 30}, "shows_crystalline_order": false, "formation_energy_ev_per_atom": -0.172, "r2scan_gap_ev": 1.091, "r2scan_gap_without_tail_states_ev": 1.979, "hse06_gap_ev": 1.647, "hse06_gap_without_tail_states_ev": 2.654, "relaxation": {"converged": true, "steps": 27, "energy_change_ev": -2.019, "largest_force_left_ev_per_angstrom": 0.035}, "structure_from_the_learned_potential": {"cubic_cell_side_angstrom": 13.736, "positions_angstrom": {"Ge": [[4.235, 8.158, 11.955], [11.496, 0.052, 2.745], [8.107, 0.865, 5.825], [7.669, 6.187, 2.147], [5.765, 10.873, 13.278], [11.562, 3.738, 8.568], [7.699, 7.529, 5.335], [12.516, 10.818, 3.483], [10.88, 1.998, 5.456], [1.182, 4.422, 1.875], [11.3, 11.31, 10.462], [2.474, 1.65, 0.396], [4.194, 6.649, 1.341], [9.045, 11.849, 12.125], [12.075, 11.736, 0.094], [5.253, 2.191, 1.278], [10.774, 9.249, 5.417], [5.133, 1.164, 4.631], [12.257, 5.792, 13.666], [6.616, 9.25, 2.634], [12.953, 6.114, 10.09]], "S": [[4.688, 6.67, 10.342], [2.819, 7.286, 13.436], [9.554, 9.995, 10.98], [13.196, 10.305, 1.416], [9.914, 7.184, 5.245], [13.246, 12.83, 3.961], [11.808, 2.226, 3.467], [11.935, 11.064, 8.324], [3.883, 3.339, 13.66], [6.942, 13.693, 4.147], [3.203, 9.963, 11.116], [7.099, 9.608, 4.808], [12.507, 2.723, 6.815], [3.219, 0.009, 4.413], [4.529, 8.48, 2.569], [10.287, 10.569, 3.672], [8.075, 4.036, 8.941], [5.202, 3.0, 3.358], [6.257, 8.776, 12.699], [7.39, 2.069, 0.617], [8.848, 2.959, 5.489], [12.993, 11.039, 11.887], [9.849, 11.502, 0.451], [1.309, 2.197, 2.226], [8.391, 8.243, 1.725], [12.594, 6.953, 1.824], [10.332, 13.272, 10.953], [6.806, 0.648, 7.628], [2.93, 5.485, 2.783], [6.669, 5.963, 4.127]], "Se": [[1.554, 11.667, 6.704], [10.203, 4.54, 0.015], [3.667, 12.061, 5.766], [12.578, 0.245, 0.524], [2.767, 1.694, 10.623], [6.368, 11.425, 1.768], [7.317, 1.982, 12.271], [3.417, 11.24, 12.915], [6.81, 12.559, 11.954], [6.125, 5.576, 0.456], [2.819, 5.504, 10.176], [10.195, 13.537, 6.069], [0.565, 4.62, 13.327], [6.701, 6.914, 7.425], [8.207, 7.58, 9.083], [1.282, 7.183, 9.543], [3.048, 13.468, 9.43], [13.116, 9.225, 5.134], [8.427, 5.63, 10.419], [5.207, 1.968, 6.888], [13.088, 5.288, 3.163], [13.136, 3.761, 10.349], [9.645, 2.535, 9.349], [11.477, 6.076, 8.215], [1.176, 0.995, 12.265], [10.08, 10.141, 7.517], [12.013, 7.346, 11.896], [4.184, 0.09, 0.964], [1.222, 13.603, 7.972], [9.532, 4.713, 2.275]]}}, "structure_relaxed_by_dft": {"cubic_cell_side_angstrom": 13.736, "positions_angstrom": {"Ge": [[3.845, 8.369, 11.842], [11.515, 0.113, 3.069], [8.648, 0.612, 6.198], [7.665, 6.183, 1.944], [5.378, 10.989, 13.289], [11.495, 4.246, 8.762], [7.632, 7.643, 5.188], [12.479, 10.825, 3.42], [11.136, 2.184, 5.743], [1.072, 4.511, 1.975], [11.271, 11.148, 10.413], [2.222, 1.535, 0.597], [4.092, 6.712, 1.218], [9.029, 11.751, 11.963], [11.967, 12.033, 0.071], [5.057, 1.429, 1.451], [10.763, 9.28, 5.369], [5.668, 0.338, 4.774], [12.438, 6.213, 13.708], [6.604, 9.294, 2.371], [13.008, 6.55, 10.109]], "S": [[4.302, 7.217, 9.993], [2.661, 7.24, 13.323], [9.654, 9.77, 11.174], [12.839, 10.321, 1.238], [9.815, 7.25, 5.212], [13.403, 12.709, 3.95], [12.216, 2.205, 3.848], [12.082, 10.509, 8.458], [3.995, 2.825, 0.092], [7.692, 13.187, 4.535], [2.88, 10.221, 11.109], [7.086, 9.7, 4.497], [12.442, 3.609, 6.85], [4.139, 12.441, 4.458], [4.505, 8.56, 2.411], [10.245, 10.706, 3.755], [8.013, 3.877, 8.498], [5.444, 2.187, 3.488], [5.898, 8.974, 12.564], [7.11, 1.037, 0.547], [8.965, 2.729, 5.57], [12.943, 11.461, 11.83], [9.673, 11.964, 0.306], [1.337, 2.344, 2.468], [8.316, 8.249, 1.438], [12.734, 7.16, 1.971], [10.038, 13.039, 10.454], [7.225, 0.358, 7.899], [2.847, 5.679, 2.752], [6.777, 5.952, 3.992]], "Se": [[2.44, 11.479, 7.451], [10.241, 5.298, 13.29], [4.503, 11.287, 6.306], [12.501, 0.465, 0.696], [2.413, 2.038, 10.783], [6.504, 11.513, 1.527], [6.696, 0.871, 12.163], [3.118, 11.53, 12.918], [6.669, 12.28, 11.545], [5.972, 5.525, 0.402], [2.607, 5.879, 9.671], [10.859, 13.708, 6.623], [0.383, 4.536, 13.468], [6.369, 7.916, 7.196], [7.78, 7.424, 8.971], [0.995, 7.241, 8.622], [3.648, 0.338, 9.841], [13.071, 9.084, 4.975], [7.053, 5.348, 9.797], [5.588, 1.436, 6.887], [12.888, 5.292, 3.15], [13.223, 4.209, 10.412], [9.7, 2.928, 9.556], [11.041, 6.58, 8.797], [0.942, 1.08, 12.396], [10.072, 10.215, 7.496], [12.931, 7.869, 12.066], [3.459, 13.408, 1.51], [2.183, 13.685, 7.975], [9.476, 4.683, 1.686]]}}, "run_times": ["a learned potential's quench at 0.5 K/ps in LAMMPS, 4 melts to a run, 4 runs (400 atoms): 4,132 to 4,246 s each on 4 vCPUs (Intel Xeon).", "a learned potential's quench of 6 small cells in LAMMPS (81 atoms): 238 s on 4 vCPUs (AMD EPYC).", "r²SCAN-D3 relaxation, 6 runs (81 atoms): 104 to 947 s each on 16 vCPUs (AMD EPYC, Intel Xeon).", "r²SCAN-D3 single point, 6 runs (81 atoms): 8 to 13 s each on 16 vCPUs (AMD EPYC, Intel Xeon).", "HSE06 single point, 6 runs (81 atoms): 24 to 53 s each on 16 vCPUs (AMD EPYC, Intel Xeon)."]}